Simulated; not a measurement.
{"property": "nucleation of a metal on a surface: a small cluster, flat against heaped", "metal": "W", "atoms": 3, "substrate": "bare TiN(100)", "series": ["W clusters on bare TiN(100), by the number of atoms", "Clusters of 3 atoms on bare TiN(100), by the metal", "Clusters of 3 W atoms, by the substrate"], "slab": "The slab was cut from the bulk crystal, with 4 atomic layers. The lowest 2 are held at the bulk's places. Its cell has 104 atoms. ", "method": "Plane-wave PAW DFT, with a dipole correction, a 3×3 k-mesh and 0.15 eV of Gaussian smearing, from which the energies are extrapolated to none. r²SCAN+rVV10 (cutoff 510 eV) chose the structures. RPBE (510 eV) and PBEsol (510 eV) relaxed those again wherever they give a value, with no wider search. All are on r²SCAN+rVV10's lattice. In the DFT code each final energy had a search for lower electronic states with collinear spins, which doesn't try every magnetic order. There is no spin–orbit, zero-point or thermal term, and no vibrations were calculated. The free atom is in each method's lowest state, which needn't be the real atom's.", "search": "The learned potentials PET-MAD-S v1.6.0 and PET-OMat-S v1.0.0 (with D3) and a third one relaxed 370 random, grown and altered starts, and any that split or came within 4.3 Å of its periodic image was dropped. r²SCAN+rVV10 at 450 eV on a 2×2 k-mesh shifted off Γ began to relax 10 of their low structures, and went on with 3, of which 1 had the full settings. A potential also chose some of the relaxations' steps, but every structure here ends on DFT's own forces (at most 0.06 eV/Å, or 0.08 in the other relaxed methods).", "definitions": "A cluster is heaped if an atom sits on top of others, or stands over 1.2 Å above one and clearly further from the slab, so an upright one counts. Any other is called flat, and can be tilted, puckered or even three-dimensional. Either may be a saddle. One under which a bond of the slab has parted counts apart, as reacted. Reactions, alloying and defects weren't searched for. But for their difference, the energies are of the lower of flat and heaped, and a positive binding is a gain.", "known_errors": "This method missed our own marks against measurements. In r²SCAN+rVV10, dimers' binding on metals had a median error of 47% (0.09 eV; always guessing the measured median gives 34%), too strong in 6 of 14, with the right sign in 10 of 11 changes over 0.1 eV. Lone atoms' binding, nearly all on metals, had a median error of 26% (0.53 eV; always guessing the measured median gives 15%), too strong in 21 of 26, with the right sign in 48 of 62 changes over 0.1 eV. Whether the flat cluster of six is the lower gave the observed wetting in 50 of 59 pairs, and wrongly said 'wets' in 9 and 'does not wet' in 0, while guessing that metals alone are wetted gets 50. No nitride, silica or passivated face was among these. A search of twice the effort from another seed, on 25 random pairs of this sort, ended over 0.1 eV lower for 8 of 129 structures and as much higher for 1 (by at most 1.2 eV, or 11% of that one's binding against free atoms). It found 6 forms that the first hadn't, and missed 3. With a denser mesh (and a metal one layer thicker) or a wider sheet, the binding per atom of 12 clusters of four against free atoms moved by at most 0.09 eV (2%). Heaped less flat moved by at most 0.11 eV (10% of its mean size), but for one case whose new search missed the lowest heap, by 2.0 eV.", "energies_eV": {"binding per atom, against lone adatoms": {"r²SCAN+rVV10": 1.79, "RPBE": 1.75, "PBEsol": 1.92}, "binding of the last atom, against a lone adatom": {"r²SCAN+rVV10": 2.63, "RPBE": 2.42, "PBEsol": 2.67}, "energy per atom over the bulk metal": {"r²SCAN+rVV10": 3.29, "RPBE": 3.12, "PBEsol": 3.18}, "binding per atom, against free atoms": {"r²SCAN+rVV10": 5.06, "RPBE": 4.53, "PBEsol": 5.97}}, "agreement_on_the_sign": {"binding per atom, against lone adatoms": "all 3 methods agree"}, "forms_not_found": {"heaped": "Of the heaped structures that r²SCAN+rVV10 followed, 1 became flat."}, "structures_in_r²SCAN+rVV10": {"surface_cell_ang": [[10.77, 0.0], [0.0, 10.77]], "flat": {"shape": "planar", "raised_atoms": 0, "distances_between_neighbours_ang": [2.36, 2.36, 3.1], "each_atom's_nearest_in_the_slab_ang": ["N 1.97", "N 2.00", "N 2.00"], "heights_over_the_clean_slab's_highest_atom_but_H_ang": [1.85, 1.91, 1.91], "largest_move_of_a_slab_atom_but_H_ang": 0.18, "bader_charge_e": 0.12, "atoms'_Hirshfeld_moments_muB": [0.2, 0.7, 0.7], "moment_of_the_cell_muB": 2.1, "work_function_eV": 3.64, "binding_within_the_cluster_lifted_off_and_frozen_eV": 6.77, "binding_of_that_frozen_cluster_to_the_slab_eV": 8.4, "distance_to_its_periodic_image_ang": 7.8, "atoms_from_its_middle_ang": ["W -0.23 1.16 -0.04", "W -1.40 -0.89 0.02", "W 1.64 -0.27 0.02"], "nearest_slab_atoms_ang": ["N -0.28 1.42 -2.00", "N -1.94 -1.11 -1.90", "N 2.21 -0.28 -1.89", "Ti 0.16 -0.82 -2.00", "Ti 1.88 1.88 -1.92", "Ti -2.46 1.02 -1.92", "Ti -1.51 -3.26 -1.99", "Ti 2.66 -2.42 -1.99", "Ti -0.70 3.54 -2.01", "Ti -4.05 -1.56 -1.99", "Ti 4.34 0.14 -1.99"]}}, "lone_adatom": {"binding_against_the_free_atom_eV": {"r²SCAN+rVV10": 3.26, "RPBE": 2.78, "PBEsol": 4.04}, "in_r²SCAN+rVV10": {"each_atom's_nearest_in_the_slab_ang": ["N 1.89"], "heights_over_the_clean_slab's_highest_atom_but_H_ang": [1.73], "largest_move_of_a_slab_atom_but_H_ang": 0.16, "bader_charge_e": -0.21, "atoms'_Hirshfeld_moments_muB": [1.0], "moment_of_the_cell_muB": 0.5, "work_function_eV": 2.8}}, "free_atom's_unpaired_electrons": {"r²SCAN+rVV10": 6.0, "RPBE": 6.0, "PBEsol": 6.0}, "bulk_metal_cohesive_energy_eV": {"r²SCAN+rVV10": 8.35, "RPBE": 7.66, "PBEsol": 9.14}, "clean_slab_in_r²SCAN+rVV10": {"work_function_eV": 2.77}, "other_runs": "Those of the lone adatom, the clean slab and the other references are in this pair's record of two atoms, and each smaller cluster's in its own.", "run_times": ["relaxations with a learned potential, and not DFT, 3 runs (107 atoms): 1 to 15 s each on one shared H100.", "search for a cluster's structures on the learned potential PET-MAD-S v1.6.0 (107 atoms): 350 s on 8 vCPUs (Intel Xeon).", "search for a cluster's structures on the learned potential PET-OMat-S v1.0.0 (107 atoms): 215 s on 8 vCPUs (Intel Xeon).", "r²SCAN+rVV10 points of a first look at a cluster, in the DFT code, 4 runs (107 atoms): 126 to 439 s each on 16 vCPUs (AMD EPYC).", "r²SCAN+rVV10 points of a first look at a cluster (first steps chosen on PET-MAD-S v1.6.0, corrected to them), in the DFT code, 4 runs (107 atoms): 136 to 198 s each on 16 vCPUs (AMD EPYC).", "r²SCAN+rVV10 points of a first look at a cluster (first steps chosen on PET-OMat-S v1.0.0, corrected to them), in the DFT code, 2 runs (107 atoms): 140 to 255 s each on 16 vCPUs (AMD EPYC).", "r²SCAN+rVV10 points that relax a cluster (first steps chosen on PET-OMat-S v1.0.0, corrected to them), in the DFT code (107 atoms): 352 s on 16 vCPUs (AMD EPYC).", "r²SCAN+rVV10 points that relax a cluster (first steps chosen on PET-MAD-S v1.6.0, corrected to them), in the DFT code, 2 runs (107 atoms): 116 to 813 s each on 16 vCPUs (AMD EPYC).", "r²SCAN+rVV10 points that relax a cluster, with the search for lower states (first steps chosen on PET-OMat-S v1.0.0, corrected to them), in the DFT code (107 atoms): 604 s on 32 vCPUs (AMD EPYC).", "RPBE points that relax a cluster, with the search for lower states (first steps chosen on PET-OMat-S v1.0.0, corrected to them), in the DFT code (107 atoms): 420 s on 32 vCPUs (AMD EPYC).", "PBEsol points that relax a cluster, with the search for lower states (first steps chosen on PET-OMat-S v1.0.0, corrected to them), in the DFT code (107 atoms): 359 s on 32 vCPUs (AMD EPYC).", "r²SCAN+rVV10 single points of a cluster lifted off its slab, with the search for lower states, in the DFT code (3 atoms): 230 s on 8 vCPUs (AMD EPYC)."]}